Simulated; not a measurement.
{"material": "amorphous Ta₄₅Si₄₁Mg₁₄ oxynitride with 33% N", "family": "silicate, aluminate and oxynitride glasses", "design": {"Al": 0, "Mg": 14, "Sr": 0, "La": 0, "Y": 0, "Sc": 0, "Ta": 45, "Ti": 0, "nitrogen": 33}, "nominal_atomic_percent": {"Ta": 16.13, "Si": 14.7, "Mg": 5.02, "O": 42.98, "N": 21.17}, "method": "One small cell of this glass, which a learned potential quenched from the melt. r²SCAN in the DFT code relaxed the atoms without spin, in a cell whose volume the potential had set, and HSE06 was run on the result. A gap lies between a cell's highest filled and lowest empty levels at Γ, so tail and defect states count. The formation energy is from the elements' crystals and O₂ and N₂ molecules, with no correction. The quench is many orders of magnitude faster than any real melt's, and the glass has no hydrogen or pores, so a deposited film may be denser or lighter. This composition may crystallise, unmix or lose nitrogen when it is really melted.", "check_against_measurements": "None of these values has been checked against measurements.", "atoms_in_the_cell": {"Mg": 4, "N": 17, "O": 35, "Si": 12, "Ta": 13}, "shows_crystalline_order": false, "formation_energy_ev_per_atom": -2.244, "r2scan_gap_ev": 2.446, "hse06_gap_ev": 3.313, "relaxation": {"converged": true, "steps": 16, "energy_change_ev": -0.569, "largest_force_left_ev_per_angstrom": 0.021}, "structure_from_the_learned_potential": {"cubic_cell_side_angstrom": 10.361, "positions_angstrom": {"Mg": [[2.33, 3.33, 0.644], [4.539, 6.538, 8.049], [1.427, 6.393, 6.659], [5.385, 3.314, 8.799]], "N": [[8.181, 0.914, 10.239], [4.131, 0.095, 0.955], [5.642, 1.217, 9.156], [6.678, 9.22, 8.994], [1.461, 4.348, 6.33], [5.747, 5.468, 1.8], [8.51, 7.443, 7.943], [9.103, 8.679, 5.375], [4.637, 9.243, 3.969], [9.554, 6.005, 5.584], [2.704, 0.012, 8.857], [6.464, 3.349, 6.998], [9.322, 3.599, 7.696], [3.634, 7.817, 1.523], [8.006, 0.974, 7.444], [8.123, 6.492, 3.262], [4.928, 9.963, 6.604]], "O": [[2.83, 2.807, 4.625], [6.293, 4.755, 4.461], [2.405, 7.899, 5.932], [4.222, 4.536, 6.186], [1.456, 7.647, 10.005], [1.138, 2.731, 9.285], [7.108, 0.183, 4.878], [3.732, 6.424, 3.776], [2.014, 9.747, 3.564], [0.459, 5.296, 9.235], [1.126, 7.184, 3.563], [8.896, 8.539, 0.022], [6.235, 6.015, 6.785], [2.685, 4.299, 2.51], [6.197, 1.8, 1.467], [1.584, 2.085, 2.336], [7.821, 3.846, 2.518], [1.2, 10.068, 0.948], [3.064, 2.333, 7.144], [6.514, 8.124, 5.482], [2.624, 6.174, 8.152], [4.066, 2.767, 0.091], [9.686, 9.103, 2.613], [6.828, 9.16, 1.842], [0.348, 0.643, 6.977], [2.612, 5.376, 0.379], [5.068, 5.253, 9.4], [9.481, 3.501, 0.199], [10.202, 0.751, 4.414], [0.377, 3.753, 3.921], [4.094, 8.209, 9.167], [8.713, 2.556, 5.522], [9.198, 1.219, 2.072], [7.157, 6.658, 10.178], [6.935, 3.859, 10.23]], "Si": [[5.879, 4.59, 6.037], [2.921, 3.568, 6.068], [6.261, 5.35, 0.117], [5.806, 9.559, 5.234], [4.99, 1.486, 0.408], [1.843, 3.288, 3.441], [10.178, 3.808, 9.132], [7.767, 7.928, 9.335], [7.038, 5.199, 3.05], [7.24, 0.49, 8.895], [7.99, 2.669, 7.049], [1.825, 6.135, 9.529]], "Ta": [[4.766, 9.868, 8.393], [2.803, 8.083, 4.197], [4.943, 9.142, 2.093], [3.819, 5.869, 1.971], [7.994, 2.624, 1.053], [1.692, 1.356, 8.0], [8.898, 0.265, 5.704], [0.666, 0.394, 2.73], [7.95, 7.1, 6.279], [2.608, 9.116, 0.082], [8.463, 9.867, 1.245], [10.042, 4.142, 5.724], [9.596, 7.468, 3.876]]}}, "structure_relaxed_by_dft": {"cubic_cell_side_angstrom": 10.361, "positions_angstrom": {"Mg": [[2.304, 3.33, 0.702], [4.404, 6.412, 8.029], [1.167, 6.48, 6.753], [5.182, 3.175, 8.596]], "N": [[8.158, 0.878, 10.212], [4.19, 0.014, 0.99], [5.653, 1.148, 9.121], [6.752, 9.162, 8.874], [1.493, 4.426, 6.414], [5.736, 5.48, 1.741], [8.694, 7.399, 7.919], [8.998, 8.719, 5.309], [4.559, 9.103, 3.916], [9.603, 6.02, 5.542], [2.803, 0.001, 8.956], [6.448, 3.303, 6.928], [9.302, 3.632, 7.706], [3.604, 7.786, 1.519], [8.032, 0.957, 7.371], [8.101, 6.529, 3.191], [4.789, 9.916, 6.584]], "O": [[2.993, 2.973, 4.766], [6.32, 4.856, 4.477], [2.325, 7.788, 5.866], [4.287, 4.836, 6.274], [1.439, 7.692, 10.068], [1.177, 2.891, 9.365], [6.886, 0.146, 4.777], [3.697, 6.315, 3.744], [1.878, 9.69, 3.642], [0.317, 5.371, 9.344], [1.09, 7.126, 3.449], [8.935, 8.441, 10.333], [6.449, 5.968, 6.891], [2.784, 4.197, 2.48], [6.149, 1.863, 1.4], [1.701, 2.007, 2.495], [7.784, 3.858, 2.532], [1.196, 10.112, 0.993], [3.429, 2.711, 7.383], [6.442, 8.086, 5.588], [2.465, 6.199, 8.191], [3.909, 2.585, 10.331], [9.683, 9.114, 2.61], [6.871, 9.183, 1.773], [0.878, 1.179, 6.995], [2.553, 5.389, 0.408], [5.008, 5.115, 9.351], [9.463, 3.429, 0.224], [10.096, 0.739, 4.452], [0.513, 3.714, 4.008], [4.143, 8.1, 9.127], [8.718, 2.614, 5.498], [9.192, 1.203, 2.043], [7.086, 6.617, 10.017], [6.986, 3.844, 10.238]], "Si": [[5.955, 4.642, 6.068], [3.023, 3.783, 6.186], [6.238, 5.283, 0.015], [5.652, 9.435, 5.231], [4.977, 1.428, 0.352], [1.978, 3.26, 3.532], [10.126, 3.845, 9.165], [7.814, 7.867, 9.251], [7.012, 5.221, 3.028], [7.255, 0.451, 8.839], [8.005, 2.686, 7.011], [1.718, 6.167, 9.598]], "Ta": [[4.783, 9.732, 8.389], [2.701, 7.998, 4.14], [4.992, 9.038, 2.061], [3.81, 5.844, 1.959], [7.966, 2.607, 1.097], [2.061, 1.612, 8.196], [8.609, 0.25, 5.553], [0.61, 0.413, 2.822], [7.993, 7.089, 6.292], [2.577, 9.169, 0.124], [8.508, 9.818, 1.128], [10.108, 4.142, 5.768], [9.566, 7.476, 3.816]]}}, "run_times": ["a learned potential's quench at 7 K/ps in LAMMPS, 4 melts to a run, 4 runs (402 atoms): 2,648 to 3,746 s each on 4 vCPUs (AMD EPYC, Intel Xeon).", "a learned potential's quench of 6 small cells in LAMMPS (81 atoms): 254 s on 4 vCPUs (AMD EPYC).", "r²SCAN relaxation, 6 runs (78 to 81 atoms): 44 to 176 s each on 16 vCPUs (AMD EPYC, Intel Xeon).", "r²SCAN single point, 6 runs (78 to 81 atoms): 6 to 12 s each on 16 vCPUs (AMD EPYC, Intel Xeon).", "HSE06 single point, 6 runs (78 to 81 atoms): 12 to 34 s each on 16 vCPUs (AMD EPYC, Intel Xeon)."]}